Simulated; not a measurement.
{"material": "P6₃/mmc Ti₂GaC(0001) on P6₃/mmc InSe(0001)", "family": "metals on semiconductors and insulators", "design": {"substrate": "InSe", "film": "Ti2GaC", "fit": 1}, "method": "One abrupt interface between two stoichiometric slabs in vacuum, at 0 K, with the film strained to the substrate. Indices are on the axes of each space group's standard setting. Each crystal was relaxed beforehand in r²SCAN+rVV10 in VASP. The learned potential PET-MAD ranked its faces and endings, and with D3 chose the arrangement, and but for magnetic metals and some other magnets set the film's thinning and inner displacements and each slab's far face, which DFT holds as they are. r²SCAN+rVV10 in our DFT code (PAW, 480 eV, dipole correction) relaxed up to 6 Å on each side of the interface, and the same atoms of each slab alone, for up to three pairs of endings. The values are those of the pair with the highest work of separation less the cost of its two cuts, which is the potential's less what the bare slabs gain in DFT. Band edges are those of the unstrained bulk crystals in HSE06, plus any spin–orbit shift from r²SCAN in VASP, lined up by the atoms' potentials in each slab's middle, and followed to the interface along any field there.", "check_against_measurements": {"summary": "The barriers were compared with published measurements on 249 pairs, whatever face was measured and with a pair's two barriers related by its measured gap, and were 0.45 eV off for electrons and 0.53 for holes (root mean square), with the largest misses on wide gaps. Their differences between two substrates under one metal beat predicting none, though for electrons only narrowly without the gaps of over 5 eV, but those between two metals on one substrate didn't: they were 0.44 eV off against 0.38, though 70% of those measured at 0.2 eV or more had the right sign. The works were compared with those of 62 pairs, mostly from liquid drops on ceramics or glass and then raised by 28% (the median by which the solid metals' calculated surface energies exceed their liquids' measured surface tensions), and were 0.76 J/m² too high on average, most of all on nitrides, SiC and diamond, and their differences were worse than predicting none (1.04 against 0.54 J/m²). The dipole is unchecked. Where two metals' barriers were calculated to differ by 0.65 eV or more, the measured difference was typically a third of that, so a ranking of metals is the calculation's, and may not hold in real contacts. The 25 electron barriers that were calculated at 0.6 eV or less, with 1.5 eV or more for holes, were 0.5 eV too low on average. About a fifth of the library was added after this comparison: most of its magnets, ordered alloys and semimetals, every crystal of over 24 atoms, and those with Pr, Nd or a noble gas. Eleven electron barriers with those metals, seven of them Cr's, were then 0.77 eV off, or 0.43 without Cr on BN, which was 2.2 eV too low. Three more were stopped unfinished.", "properties": {"electron barrier": {"bar": "missed, with an error in a change of substrate of 0.63 eV, against a bar of 0.40 and 1.31 for predicting no change", "least_change_taken_as_resolved": "0.65 eV"}, "hole barrier": {"bar": "missed, with an error in a change of substrate of 0.80 eV, against a bar of 0.40 and 1.71 for predicting no change", "least_change_taken_as_resolved": "0.8 eV"}}, "failed": {"a barrier's change between two metals on one substrate": "an error of 0.44 eV, against a bar of 0.40 and 0.38 for predicting no change", "work of separation": "an error in a change of 1.04 J/m², against a bar of 0.45 and 0.54 for predicting no change"}}, "known_limit": "Against measurements of liquid metals on crystals with a gap, this method's works of separation did worse than predicting no change. They are those of ideal, clean faces, and can be many times the measured ones, above all on diamond, SiC and nitrides.", "warnings": ["Nothing tests how far the two crystals would react in time, or whether this interface could be grown. Other faces, endings or oxygen contents can give very different values."], "caution": "Some of these results are doubtful; see the notes after them.", "substrate": {"formula": "InSe", "space_group": "P6_3/mmc", "lattice_lengths_A": [4.026, 4.026, 16.911], "face": "(0001)", "cells_in_the_ending": 1, "outer_planes_before_relaxing": "Se, In at 1.3 Å", "on_the_relaxed_bare_face": "each element's outermost atom lies at a depth of 0.0 Å for Se and 1.3 Å for In", "hse06_gap_eV": 1.12, "r2scan_rvv10_gap_without_spin_orbit_coupling_eV": 0.81, "spin_orbit_coupling_included": true, "bare_ionisation_energy_eV": 5.69, "bare_electron_affinity_eV": 4.57}, "film": {"formula": "Ti2GaC", "space_group": "P6_3/mmc", "lattice_lengths_A": [3.064, 3.064, 13.316], "face": "(0001)", "cells_in_the_ending": 1, "outer_planes_before_relaxing": "Ti, C at 1.1 Å, Ti at 2.3 Å", "on_the_relaxed_bare_face": "each element's outermost atom lies at a depth of 0.0 Å for Ti, 1.1 Å for C and 4.5 Å for Ga", "note": "The lattice lengths are the unstrained crystal's, and the bare levels the strained film's.", "bare_work_function_eV": 4.83}, "fit": "7 cells of Ti₂GaC(0001) on 4 of InSe(0001), with [41-50] along [11-20], in 56.1 Å² and 104 atoms; the film is strained by −0.7% and −0.7% in the plane and +0.5% along its normal", "values": {"electron_barrier_eV": 0.52, "hole_barrier_eV": 0.6, "work_of_separation_J_per_m2": 2.47, "shortest_distance_across_A": 2.44, "interface_dipole_eV": -0.26}, "standard_errors": {}, "definitions": {"electron_barrier_eV": "The substrate's conduction edge less the Fermi level.", "hole_barrier_eV": "The Fermi level less the substrate's valence edge.", "work_of_separation_J_per_m2": "The energy to part the interface into two relaxed slabs, with the film still strained.", "shortest_distance_across_A": "The shortest distance between an atom of the substrate and one of the film.", "interface_dipole_eV": "How far joining raises the film's levels against the substrate's, from where a common vacuum level puts them."}, "search": ["the learned potential PET-MAD, with D3's dispersion, relaxed 32 placings of 2 pairs of endings, and has a work of separation of 2.74 J/m² for this one", "InSe ends, before relaxing and in one cell of its face, in Se, In at 1.3 Å", "Ti₂GaC ends, before relaxing and in one cell of its face, in Ti, C at 1.1 Å, Ti at 2.3 Å"], "other_endings": [], "bonding": "shortest distance across 2.44 Å (Ti–Se, the film's atom first); contacts within 1.17 times their covalent radii and 0.7 Å of both atoms' shortest: Ti–Se 21.4 per nm² at 2.44–2.98 Å", "structure": {"cell_A": [[8.051, 0.0, 0.0], [-4.026, 6.973, 0.0], [0.0, 0.0, 50.4]], "symbols": "Se In In Se Se In In Se Se In In Se Se In In Se Se In In Se Se In In Se Se In In Se Se In In Se Se In In Se Se In In Se Se In In Se Se In In Se Ga Ti C Ti Ga Ti C Ti Ga Ti C Ti Ga Ti C Ti Ga Ti C Ti Ga Ti C Ti Ga Ti C Ti Ga Ti C Ti Ga Ti C Ti Ga Ti C Ti Ga Ti C Ti Ga Ti C Ti Ga Ti C Ti Ga Ti C Ti", "substrate_atoms": 48, "positions_from_the_learned_potential_A": [[0.01, 2.33, 7.39], [2.02, 1.17, 8.66], [2.01, 1.16, 11.46], [0.0, 2.32, 12.73], [2.01, 1.16, 15.85], [0.0, 2.32, 17.12], [0.0, 2.32, 19.91], [2.01, 1.16, 21.18], [0.0, 2.32, 24.31], [2.01, 1.15, 25.61], [4.09, 0.36, 27.84], [3.65, 2.33, 29.94], [-2.01, 5.82, 7.39], [0.01, 4.66, 8.66], [0.0, 4.65, 11.46], [-2.01, 5.81, 12.73], [0.0, 4.65, 15.85], [-2.01, 5.81, 17.12], [-2.01, 5.81, 19.91], [0.0, 4.65, 21.18], [-2.01, 5.81, 24.31], [-0.0, 4.63, 25.64], [2.08, 3.86, 27.89], [1.12, 5.79, 29.99], [4.03, 2.33, 7.39], [6.04, 1.17, 8.66], [6.04, 1.16, 11.46], [4.03, 2.32, 12.73], [6.04, 1.16, 15.85], [4.03, 2.32, 17.12], [4.03, 2.32, 19.91], [6.04, 1.16, 21.18], [4.03, 2.32, 24.31], [6.03, 1.15, 25.62], [-0.08, 1.58, 27.86], [-1.1, 3.19, 30.02], [2.02, 5.82, 7.39], [4.03, 4.66, 8.66], [4.03, 4.65, 11.46], [2.01, 5.81, 12.73], [4.03, 4.65, 15.85], [2.01, 5.81, 17.12], [2.01, 5.81, 19.91], [4.03, 4.65, 21.18], [2.01, 5.81, 24.31], [4.01, 4.63, 25.62], [-2.1, 5.08, 27.88], [-3.63, 6.59, 29.95], [1.13, 1.23, 43.01], [-0.6, 1.56, 40.87], [0.55, 2.89, 39.71], [1.13, 1.23, 38.57], [-0.6, 1.56, 36.4], [1.13, 1.24, 34.26], [0.54, 2.88, 33.08], [-0.57, 1.54, 31.93], [6.3, 0.23, 43.01], [4.58, 0.56, 40.87], [5.73, 1.89, 39.71], [6.3, 0.23, 38.57], [4.58, 0.57, 36.4], [6.3, 0.24, 34.23], [5.73, 1.88, 33.03], [4.55, 0.54, 31.92], [4.58, 5.21, 43.01], [2.85, 5.54, 40.87], [4.0, 6.87, 39.71], [4.58, 5.21, 38.57], [2.85, 5.55, 36.4], [4.57, 5.19, 34.23], [4.01, 6.87, 33.14], [2.84, 5.6, 31.92], [-0.6, 6.21, 43.01], [-2.32, 6.54, 40.87], [2.85, 0.89, 39.71], [-0.6, 6.21, 38.57], [-2.33, 6.54, 36.4], [-0.6, 6.21, 34.24], [2.86, 0.9, 33.1], [-2.34, 6.55, 32.03], [1.7, 4.22, 43.01], [-0.02, 4.55, 40.87], [1.13, 5.87, 39.71], [1.7, 4.21, 38.57], [-0.03, 4.55, 36.4], [1.7, 4.22, 34.23], [1.13, 5.89, 33.12], [-0.03, 4.54, 31.93], [4.0, 2.23, 43.01], [2.28, 2.55, 40.87], [3.43, 3.88, 39.71], [4.0, 2.22, 38.57], [2.28, 2.56, 36.4], [4.02, 2.23, 34.23], [3.42, 3.9, 33.06], [2.29, 2.55, 32.0], [-1.17, 3.22, 43.01], [5.15, 3.55, 40.87], [-1.75, 4.88, 39.71], [-1.18, 3.22, 38.57], [5.15, 3.55, 36.4], [-1.19, 3.21, 34.22], [-1.76, 4.87, 33.07], [5.16, 3.51, 31.88]], "relaxed_positions_A": [[0.01, 2.33, 7.39], [2.02, 1.17, 8.66], [2.01, 1.16, 11.46], [0.0, 2.32, 12.73], [2.01, 1.16, 15.85], [0.0, 2.32, 17.12], [0.0, 2.32, 19.91], [2.01, 1.16, 21.18], [0.0, 2.32, 24.31], [2.02, 1.15, 25.59], [4.07, 0.35, 27.77], [3.65, 2.27, 29.94], [-2.01, 5.82, 7.39], [0.01, 4.66, 8.66], [0.0, 4.65, 11.46], [-2.01, 5.81, 12.73], [0.0, 4.65, 15.85], [-2.01, 5.81, 17.12], [-2.01, 5.81, 19.91], [0.0, 4.65, 21.18], [-2.01, 5.81, 24.31], [0.01, 4.65, 25.64], [2.07, 3.87, 27.9], [1.04, 5.81, 30.0], [4.03, 2.33, 7.39], [6.04, 1.17, 8.66], [6.04, 1.16, 11.46], [4.03, 2.32, 12.73], [6.04, 1.16, 15.85], [4.03, 2.32, 17.12], [4.03, 2.32, 19.91], [6.04, 1.16, 21.18], [4.03, 2.32, 24.31], [6.02, 1.15, 25.62], [-0.05, 1.51, 27.87], [-1.07, 3.14, 30.04], [2.02, 5.82, 7.39], [4.03, 4.66, 8.66], [4.03, 4.65, 11.46], [2.01, 5.81, 12.73], [4.03, 4.65, 15.85], [2.01, 5.81, 17.12], [2.01, 5.81, 19.91], [4.03, 4.65, 21.18], [2.01, 5.81, 24.31], [4.0, 4.64, 25.65], [-2.08, 5.02, 27.93], [-3.68, 6.49, 29.96], [1.11, 1.22, 43.02], [-0.62, 1.55, 40.89], [0.53, 2.87, 39.72], [1.11, 1.21, 38.58], [-0.62, 1.55, 36.42], [1.11, 1.24, 34.26], [0.52, 2.88, 33.08], [-0.59, 1.53, 31.95], [6.29, 0.22, 43.02], [4.56, 0.55, 40.89], [5.71, 1.88, 39.72], [6.28, 0.22, 38.58], [4.56, 0.55, 36.42], [6.28, 0.24, 34.24], [5.72, 1.89, 33.04], [4.56, 0.56, 31.94], [4.56, 5.2, 43.02], [2.83, 5.53, 40.89], [3.98, 6.86, 39.72], [4.56, 5.2, 38.58], [2.83, 5.53, 36.42], [4.55, 5.18, 34.23], [4.0, 6.86, 33.14], [2.81, 5.59, 31.93], [-0.61, 6.2, 43.02], [-2.34, 6.53, 40.89], [2.83, 0.88, 39.72], [-0.62, 6.19, 38.58], [-2.34, 6.53, 36.42], [-0.62, 6.21, 34.24], [2.84, 0.91, 33.09], [-2.35, 6.56, 32.01], [1.69, 4.2, 43.02], [-0.04, 4.53, 40.89], [1.11, 5.86, 39.72], [1.68, 4.2, 38.58], [-0.04, 4.54, 36.42], [1.68, 4.22, 34.23], [1.11, 5.89, 33.12], [-0.06, 4.54, 31.94], [3.99, 2.21, 43.02], [2.26, 2.54, 40.89], [3.41, 3.87, 39.72], [3.98, 2.21, 38.58], [2.26, 2.54, 36.42], [4.0, 2.23, 34.22], [3.4, 3.89, 33.03], [2.27, 2.55, 31.97], [-1.19, 3.21, 43.02], [5.13, 3.54, 40.89], [-1.77, 4.86, 39.72], [-1.19, 3.21, 38.58], [5.13, 3.54, 36.42], [-1.2, 3.22, 34.22], [-1.78, 4.87, 33.05], [5.14, 3.51, 31.88]], "largest_force_eV_per_A": 0.04}, "notes_on_the_results": {"warnings": ["The joined cell has rearranged, moving an atom of Se in InSe by 3.7 Å, and another search could end elsewhere."]}, "run_times": ["structure search with the learned potential PET-MAD and D3 (104 atoms): 168 s on 16 vCPUs (AMD EPYC).", "r²SCAN+rVV10 potentials and edges of a bulk crystal in our DFT code (8 atoms): 8 s on 16 vCPUs (Intel Xeon).", "HSE06 band edges of a bulk crystal in our DFT code (8 atoms): 14 s on 16 vCPUs (Intel Xeon).", "r²SCAN+rVV10 relaxation of a slab in our DFT code, 3 runs (48 to 104 atoms): 23 to 291 s each on 16 vCPUs (AMD EPYC, Intel Xeon).", "r²SCAN+rVV10 single point of a slab in our DFT code (104 atoms): 218 s on 60 vCPUs (Intel Xeon).", "r²SCAN+rVV10 single point of a slab in our DFT code, 2 runs (48 to 56 atoms): 71 to 108 s each on 16 vCPUs (AMD EPYC)."]}